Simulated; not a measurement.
{"formula": "La5MgAl3", "space_group": "P6_3/mcm", "property": "plasma frequency and Fermi velocity", "method": {"name": "r²SCAN", "program": "The DFT code and BoltzTraP2 26.3.1", "known_error": "In our tests on 28 metals, its plasma frequencies missed the measured ones by 13% in the median and were mostly too high, most of all in the magnets Fe and FeSn, at 1.7 and 2.6 times the measured."}, "notes": ["BoltzTraP2 interpolated the bands from 4116 irreducible k-points. The sums over the Fermi surface are at 300 K, without spin–orbit coupling. The plasma frequency is Drude's, unscreened. All electrons are taken to have one mean free path λ, which isn't calculated. Correlations that make electrons heavier are left out."], "structure": {"cell": {"a": 9.504, "c": 6.821}, "sites": [["Mg", "2b", 0, 0, 0], ["La", "4d", "1/3", "2/3", 0], ["La", "6g", 0.3162, 0, 0.25], ["Al", "6g", 0.6567, 0, 0.25]], "relaxed_in": "r²SCAN", "starting_structure": "a guess, made by putting other elements into a known structure and scaling its cell"}, "values": {"plasma_frequency_eV": 2.21, "rms_fermi_velocity_1e5_m_per_s": 2.26, "resistivity_times_mean_free_path_1e-16_ohm_m2": 25.2, "lowest_plasma_frequency_eV": 2.04, "highest_plasma_frequency_eV": 2.5, "resistivity_times_mean_free_path_along_best_axis_1e-16_ohm_m2": 20.0, "resistivity_times_mean_free_path_along_worst_axis_1e-16_ohm_m2": 29.0}, "ground_state": {"method": "r²SCAN", "program": "dft", "energy_above_hull_meV_per_atom": 80, "magnetic_order": "none"}, "notes_on_the_results": {"notes": ["The plasma frequency is 2.04 eV in the ab plane and 2.50 along c, with a root mean square of 2.21. On their own k-mesh, these sums have 1.08 states per eV and atom at the Fermi level.", "The resistivity times λ is 29.0 × 10⁻¹⁶ Ω m² in the ab plane and 20.0 along c, with a harmonic mean of 25.2."]}, "run_times": {"this_property": ["r²SCAN single point with band energies, 21 runs (18 atoms, 96 k-points): from 11 s (bands at 20 k-points) to 73 s (bands at 588 k-points) on 16 vCPUs (AMD EPYC), summing to 18 min.", "BoltzTraP2, band interpolation and Boltzmann transport, 6 runs (18 atoms, 13 bands): from 3 s (20 irreducible k-points) to 28 s (1,500 irreducible k-points) on 4 vCPUs (AMD EPYC), summing to 47 s.", "BoltzTraP2, band interpolation and Boltzmann transport (18 atoms, 13 bands, 4,116 irreducible k-points): 2.2 min on 32 vCPUs (AMD EPYC).", "Together these used 6.0 vCPU-hours."]}}